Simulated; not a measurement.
{"formula": "Fr2PbF6", "space_group": "P-3m1", "property": "orbital make-up of the electronic states", "method": {"name": "r²SCAN, with Löwdin's projections of the states", "program": "our DFT code", "known_error": "In our tests on 61 crystals, our DFT code and VASP agreed within 0.05 eV on a centre and 1 point on a share nine times in ten, but another choice of orbitals often changes a share by 10 to 60% of itself, and typically moves a centre by 0.1 eV, or by 0.3 for an early metal's d and 0.7 for a metal's p."}, "notes": ["Our DFT code projects the states on free atoms' orbitals, made orthogonal by Löwdin's method, and our own script averages over energy, so counts and shares are approximate.", "A shell's centre is the mean energy of the middle 80% of its filled states, over all its element's atoms, and its marks are the means around their 10% and 90% points. Its count includes its share of the bonds, so a formally empty shell has one too.", "What a shell has below the lowest energy that is counted, as in the 2s bands of N, O and F, is left out, so its count can be short.", "Energies are from the valence-band top, and states are counted down to −12 eV, or −17 for Pb 6s. A shell may have gaps between its marks, so its centre is a mean and needn't be a level. Weight in a distant band can pull a mark far out, and the centre too.", "The shares of the highest filled and the lowest empty state are means over any states that are degenerate with them. Those within 0.3 eV can differ, since a flatter band nearby can outweigh that state.", "The rest of the states lies in shells that aren't named, such as most elements' outer s, or in no orbital, as between the atoms. Most metals' empty p shells aren't projected on, so their neighbours' counts and shares take in part of that weight.", "These states are calculated without spin–orbit coupling, which would split Pb 6p.", "The remaining notes are on the crystal's structure and ground state.", "Rough estimates, from structures that learned potentials relaxed, put some other structures of this formula higher, and DFT didn't calculate them.", "Nearly all the compounds of Fr from which the hull is built are copies of like elements' compounds, so a missing competing phase is likelier than usual.", "The gap of a halide in r²SCAN is typically 25 to 35% too narrow, by our tests.", "With spin–orbit coupling a gap in r²SCAN is usually too narrow, so it needn't be nearer the real one than the gap without."], "values": {"filled_shells": {"Pb 6s": {"electrons_per_atom": 0.8, "centre_eV": -5.46, "lower_mark_eV": -5.5, "upper_mark_eV": -5.4}, "Pb 6p": {"electrons_per_atom": 0.7, "centre_eV": -2.26, "lower_mark_eV": -3.2, "upper_mark_eV": -1.5}, "F 2p": {"electrons_per_atom": 5.6, "centre_eV": -0.74, "lower_mark_eV": -2.7, "upper_mark_eV": -0.1}}, "shares_within_0.3_eV_of_the_valence_band_top_percent": {"F 2p": 93, "the rest": 7}, "shares_within_0.3_eV_of_the_conduction_band_bottom_percent": {"F 2p": 39, "Pb 6s": 38, "the rest": 23}, "shares_of_the_highest_filled_state_percent": {"F 2p": 90, "the rest": 10}, "shares_of_the_lowest_empty_state_percent": {"F 2p": 36, "Pb 6s": 33, "the rest": 31}}, "structure": {"cell": {"a": 6.55, "c": 5.093}, "sites": [["Fr", "2d", "1/3", "2/3", 0.2976], ["Pb", "1a", 0, 0, 0], ["F", "6i", 0.1539, 0.8461, 0.7774]], "relaxed_in": "r²SCAN", "starting_structure": "a guess, made by putting other elements into another crystal's structure, with its cell estimated from like compounds, by learned potentials and a fit to DFT's volumes"}, "ground_state": {"method": "r²SCAN", "program": "our DFT code", "energy_above_hull_meV_per_atom": 0, "magnetic_order": "none"}, "run_times": {"this_property": ["Our DFT code, r²SCAN single point with density of states (9 atoms, 5×5×5 k-mesh, 1,100-point k-mesh for the density of states): 9 s on 16 vCPUs (Intel Xeon)."]}}